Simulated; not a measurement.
{"formula": "FrCuCoS2", "space_group": "I-4m2", "property": "magnetic ground state among collinear orders", "method": {"name": "r²SCAN", "program": "dft", "known_error": "On insulators without a U in our tests, it told rightly whether a magnet has a net moment or is an antiferromagnet in 124 of 135, missed measured ordered moments by 0.4 μB on average, and gave an order to 9 of 22 that really have none."}, "notes": ["The moments are spins alone, and a site's is that within a sphere whose radius is about 0.4 of its atom's shortest bond.", "The values with spin–orbit coupling rest on a further run, with no atom moved and the spins started along c. All the others leave it out.", "Nearly all the compounds of Fr from which the hull is built are copies of like elements' compounds, so a missing competing phase is likelier than usual.", "r²SCAN's large moments can open a gap in a chalcogenide or pnictide of Fe, Co or Ni that is really a metal, as FeSe is, though a real gap may also be over twice as wide."], "caution": "Some of these results are doubtful; see the notes after them.", "structure": {"cell": {"a": 3.991, "c": 14.271}, "sites": [["Fr", "2a", 0, 0, 0], ["Cu", "2c", 0, 0.5, 0.25], ["Co", "2d", 0, 0.5, 0.75], ["S", "4e", 0, 0, 0.3371]], "relaxed_in": "r²SCAN", "starting_structure": "a guess, made by putting other elements into another crystal's structure, with its cell estimated from like compounds, by learned potentials and a fit to DFT's volumes"}, "values": {"magnetic_order": "antiferromagnetic", "kind_of_order_is_decided_in_this_method": true, "net_moment_μB_per_formula_unit": 0.0, "site_moments_μB": {"Co": [2.18, -2.18]}, "with_spin_orbit": {"sizes_of_spin_moments_μB": {"Co": 2.18}}, "without_it_on_the_same_k_points": {"sizes_of_spin_moments_μB": {"Co": 2.18}}, "list_of_orders": [{"order": "the ground state's order (spins opposed in all of the Co–Co pairs at 3.98 Å and half at 7.72 Å)", "energy_meV_per_magnetic_atom": -95}, {"order": "spins opposed in half of the Co–Co pairs at 3.98 Å and half at 7.72 Å", "energy_meV_per_magnetic_atom": -52}, {"order": "spins opposed in none of the Co–Co pairs at 3.98 Å and all at 7.72 Å", "energy_meV_per_magnetic_atom": -2.0}, {"order": "parallel spins", "energy_meV_per_magnetic_atom": 0}]}, "ground_state": {"method": "r²SCAN", "program": "dft", "energy_above_hull_meV_per_atom": 1}, "notes_on_the_results": {"notes": ["By their coarse meshes of k-points, the list's energies can be several meV off.", "Spins are opposed in all of the Co–Co pairs at 3.99 Å and in none at 5.64 Å. The spins form alternating (110) layers, 2.8 Å apart.", "This is the lowest state found from five collinear starts. The list's distances and energies, per Co, are from rougher runs with fewer k-points, on the structure relaxed from parallel spins. With the two compared states relaxed and with the full k-points, this state lies 101 meV per Co below parallel spins. The list leaves out the state without moments, which lies at +1137. In the list, the states at −2.0 and 0 are metals."]}}